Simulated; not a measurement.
{"material": "Cmce Ga(111) on R-3m RbNdS₂(10-14)", "family": "metals on semiconductors and insulators", "design": {"substrate": "RbNdS2", "film": "Ga", "fit": 1}, "method": "One abrupt interface between two stoichiometric slabs in vacuum, at 0 K, with the film strained to the substrate. Indices are on the axes of each space group's standard setting. Each crystal was relaxed beforehand in r²SCAN+rVV10 in VASP. The learned potential PET-MAD ranked its faces and endings, and with D3 chose the arrangement, and but for magnetic metals and some other magnets set the film's thinning and inner displacements and each slab's far face, which DFT holds as they are. r²SCAN+rVV10 in our DFT code (PAW, 480 eV, dipole correction) relaxed up to 6 Å on each side of the interface, and the same atoms of each slab alone, for up to three pairs of endings. The values are those of the pair with the highest work of separation less the cost of its two cuts, which is the potential's less what the bare slabs gain in DFT. Band edges are those of the unstrained bulk crystals in HSE06, plus any spin–orbit shift from r²SCAN in VASP, lined up by the atoms' potentials in each slab's middle, and followed to the interface along any field there.", "check_against_measurements": {"summary": "The barriers were compared with published measurements on 249 pairs, whatever face was measured and with a pair's two barriers related by its measured gap, and were 0.45 eV off for electrons and 0.53 for holes (root mean square), with the largest misses on wide gaps. Their differences between two substrates under one metal beat predicting none, though for electrons only narrowly without the gaps of over 5 eV, but those between two metals on one substrate didn't: they were 0.44 eV off against 0.38, though 70% of those measured at 0.2 eV or more had the right sign. The works were compared with those of 62 pairs, mostly from liquid drops on ceramics or glass and then raised by 28% (the median by which the solid metals' calculated surface energies exceed their liquids' measured surface tensions), and were 0.76 J/m² too high on average, most of all on nitrides, SiC and diamond, and their differences were worse than predicting none (1.04 against 0.54 J/m²). The dipole is unchecked. Where two metals' barriers were calculated to differ by 0.65 eV or more, the measured difference was typically a third of that, so a ranking of metals is the calculation's, and may not hold in real contacts. The 25 electron barriers that were calculated at 0.6 eV or less, with 1.5 eV or more for holes, were 0.5 eV too low on average. About a fifth of the library was added after this comparison: most of its magnets, ordered alloys and semimetals, every crystal of over 24 atoms, and those with Pr, Nd or a noble gas. Eleven electron barriers with those metals, seven of them Cr's, were then 0.77 eV off, or 0.43 without Cr on BN, which was 2.2 eV too low. Three more were stopped unfinished.", "properties": {"electron barrier": {"bar": "missed, with an error in a change of substrate of 0.63 eV, against a bar of 0.40 and 1.31 for predicting no change", "least_change_taken_as_resolved": "0.65 eV"}, "hole barrier": {"bar": "missed, with an error in a change of substrate of 0.80 eV, against a bar of 0.40 and 1.71 for predicting no change", "least_change_taken_as_resolved": "0.8 eV"}}, "failed": {"a barrier's change between two metals on one substrate": "an error of 0.44 eV, against a bar of 0.40 and 0.38 for predicting no change", "work of separation": "an error in a change of 1.04 J/m², against a bar of 0.45 and 0.54 for predicting no change"}}, "known_limit": "Against measurements of liquid metals on crystals with a gap, this method's works of separation did worse than predicting no change. They are those of ideal, clean faces, and can be many times the measured ones, above all on diamond, SiC and nitrides.", "warnings": ["The 4f electrons of Nd are held in the core, as for a trivalent atom, by pslibrary's PAW files with an added f projector that was set by agreement with VASP.", "In real RbNdS₂, 4f levels can lie inside this gap, which may then be narrower, and neither code has them.", "Nothing tests how far the two crystals would react in time, or whether this interface could be grown. Other faces, endings or oxygen contents can give very different values."], "caution": "Some of these results are doubtful; see the notes after them.", "substrate": {"formula": "RbNdS2", "space_group": "R-3m", "lattice_lengths_A": [4.196, 4.196, 22.913], "face": "(10-14)", "cells_in_the_ending": 1, "outer_planes_before_relaxing": "RbNdS, S at 0.4 Å", "on_the_relaxed_bare_face": "each element's outermost atom lies at a depth of 0.0 Å for Rb, 0.0 Å for S and 0.4 Å for Nd", "hse06_gap_eV": 3.08, "r2scan_rvv10_gap_without_spin_orbit_coupling_eV": 2.53, "spin_orbit_coupling_included": true, "bare_ionisation_energy_eV": 5.21, "bare_electron_affinity_eV": 2.14}, "film": {"formula": "Ga", "space_group": "Cmce", "lattice_lengths_A": [4.465, 7.564, 4.483], "face": "(111)", "cells_in_the_ending": 1, "outer_planes_before_relaxing": "Ga, Ga at 0.5 Å, Ga at 0.9 Å, Ga at 1.4 Å", "note": "The lattice lengths are the unstrained crystal's, and the bare levels the strained film's.", "bare_work_function_eV": 4.36}, "fit": "6 cells of Ga(111) on 4 of RbNdS₂(10-14), with [10-1] along [4-40-1], in 151.8 Å² and 192 atoms; the film is strained by +1.7% and −4.1% in the plane and +1.0% along its normal", "values": {"electron_barrier_eV": 0.61, "hole_barrier_eV": 2.46, "work_of_separation_J_per_m2": 0.74, "shortest_distance_across_A": 2.35, "interface_dipole_eV": 1.61}, "standard_errors": {}, "definitions": {"electron_barrier_eV": "The substrate's conduction edge less the Fermi level.", "hole_barrier_eV": "The Fermi level less the substrate's valence edge.", "work_of_separation_J_per_m2": "The energy to part the interface into two relaxed slabs, with the film still strained.", "shortest_distance_across_A": "The shortest distance between an atom of the substrate and one of the film.", "interface_dipole_eV": "How far joining raises the film's levels against the substrate's, from where a common vacuum level puts them."}, "search": ["the learned potential PET-MAD, with D3's dispersion, relaxed 32 placings, and has a work of separation of 0.77 J/m² for this one", "RbNdS₂ ends, before relaxing and in one cell of its face, in RbNdS, S at 0.4 Å", "Ga ends, before relaxing and in one cell of its face, in Ga, Ga at 0.5 Å, Ga at 0.9 Å, Ga at 1.4 Å", "the potential has no spin, and was given La in place of Nd"], "other_endings": [], "bonding": "shortest distance across 2.35 Å (Ga–S, the film's atom first); contacts within 1.17 times their covalent radii and 0.7 Å of both atoms' shortest: Ga–S 4.0 per nm² at 2.35–2.53 Å, Ga–Nd 5.3 per nm² at 3.12–3.75 Å, Ga–Rb 5.9 per nm² at 3.32–3.99 Å", "structure": {"cell_A": [[8.392, 9.045, 0.0], [-8.392, 9.045, 0.0], [0.0, 0.0, 43.2]], "symbols": "S Rb Nd S S Rb Nd S S Rb Nd S S Rb Nd S S Rb Nd S S Rb Nd S S Rb Nd S S Rb Nd S S Rb Nd S S Rb Nd S S Rb Nd S S Rb Nd S S Rb Nd S S Rb Nd S S Rb Nd S S Rb Nd S S Rb Nd S S Rb Nd S S Rb Nd S S Rb Nd S S Rb Nd S S Rb Nd S S Rb Nd S S Rb Nd S Ga Ga Ga Ga Ga Ga Ga Ga Ga Ga Ga Ga Ga Ga Ga Ga Ga Ga Ga Ga Ga Ga Ga Ga Ga Ga Ga Ga Ga Ga Ga Ga Ga Ga Ga Ga Ga Ga Ga Ga Ga Ga Ga Ga Ga Ga Ga Ga Ga Ga Ga Ga Ga Ga Ga Ga Ga Ga Ga Ga Ga Ga Ga Ga Ga Ga Ga Ga Ga Ga Ga Ga Ga Ga Ga Ga Ga Ga Ga Ga Ga Ga Ga Ga Ga Ga Ga Ga Ga Ga Ga Ga Ga Ga Ga Ga", "substrate_atoms": 96, "positions_from_the_learned_potential_A": [[-4.19, 10.76, 7.55], [6.3, 8.16, 7.56], [-2.1, 12.59, 7.86], [0.0, 14.61, 7.91], [-2.1, 12.76, 10.67], [0.0, 10.2, 10.82], [-0.0, 14.78, 10.79], [6.29, 7.67, 10.99], [4.2, 5.79, 13.73], [-2.1, 12.25, 13.94], [6.29, 7.73, 13.94], [-0.0, 9.66, 14.15], [6.29, 7.74, 16.8], [0.0, 14.2, 17.01], [0.0, 9.67, 17.01], [-2.1, 11.61, 17.21], [-4.21, 9.73, 19.96], [6.29, 7.17, 20.07], [-2.12, 11.69, 20.11], [-0.02, 13.65, 20.34], [-2.23, 11.78, 23.04], [-4.24, 9.17, 23.36], [0.02, 13.63, 23.23], [-2.05, 15.68, 23.32], [0.0, 1.72, 7.55], [2.1, 8.16, 7.56], [2.1, 3.55, 7.86], [4.2, 5.56, 7.91], [2.1, 3.72, 10.67], [-4.19, 10.2, 10.82], [4.19, 5.73, 10.79], [2.1, 7.67, 10.99], [0.0, 5.79, 13.73], [2.1, 3.21, 13.94], [2.1, 7.73, 13.94], [-4.2, 9.66, 14.15], [2.1, 7.74, 16.8], [4.2, 5.15, 17.01], [-4.2, 9.67, 17.01], [2.1, 2.57, 17.21], [0.04, 0.67, 19.94], [2.09, 7.22, 20.13], [2.09, 2.65, 20.13], [4.16, 4.63, 20.42], [2.08, 2.69, 23.15], [0.03, 0.07, 23.17], [4.15, 4.75, 23.35], [2.12, 6.85, 23.41], [0.0, 10.76, 7.55], [-6.29, 8.16, 7.56], [2.1, 12.59, 7.86], [-4.19, 5.56, 7.91], [2.1, 12.76, 10.67], [4.2, 10.2, 10.82], [-4.2, 5.73, 10.79], [-6.29, 7.67, 10.99], [0.0, 14.84, 13.73], [2.1, 12.25, 13.94], [-6.29, 7.73, 13.94], [4.2, 9.66, 14.15], [-6.29, 7.74, 16.8], [-4.2, 5.15, 17.01], [4.2, 9.67, 17.01], [2.1, 11.61, 17.21], [-0.04, 9.73, 19.95], [-6.25, 7.13, 20.13], [2.11, 11.67, 20.1], [-4.17, 4.58, 20.39], [2.09, 11.69, 22.92], [-0.1, 9.29, 23.37], [-4.16, 4.49, 23.31], [2.14, 15.51, 23.48], [4.2, 10.76, 7.55], [-2.09, 8.16, 7.56], [-2.1, 3.55, 7.86], [0.0, 5.56, 7.91], [-2.1, 3.72, 10.67], [0.0, 1.15, 10.82], [-0.0, 5.73, 10.79], [-2.1, 7.67, 10.99], [-4.2, 5.79, 13.73], [-2.1, 3.21, 13.94], [-2.1, 7.73, 13.94], [-0.0, 0.62, 14.15], [-2.1, 7.74, 16.8], [0.0, 5.15, 17.01], [0.0, 0.63, 17.01], [-2.1, 2.57, 17.21], [4.24, 9.73, 19.94], [-2.08, 7.15, 20.01], [-2.06, 2.66, 20.12], [0.05, 4.63, 20.47], [-1.96, 2.68, 23.03], [4.3, 9.26, 23.28], [-0.03, 4.76, 23.45], [-2.19, 6.66, 23.12], [3.99, 6.26, 35.65], [1.68, 9.54, 35.4], [4.15, 9.77, 35.2], [1.98, 7.06, 34.49], [2.6, 9.17, 32.9], [4.51, 4.89, 32.57], [2.93, 6.7, 32.0], [4.86, 8.49, 31.58], [1.4, 6.06, 30.05], [3.29, 7.82, 29.49], [1.69, 9.64, 29.03], [3.63, 5.34, 28.71], [4.34, 7.46, 26.98], [2.08, 10.61, 26.36], [-3.67, 13.86, 26.47], [2.2, 7.56, 25.71], [-4.4, 9.27, 35.65], [1.68, 3.51, 35.4], [-4.24, 12.79, 35.2], [-6.41, 10.08, 34.49], [2.6, 3.14, 32.9], [-3.88, 7.9, 32.57], [-5.46, 9.71, 32.0], [-3.53, 11.5, 31.58], [-7.13, 9.13, 30.05], [-5.1, 10.91, 29.49], [1.65, 3.64, 28.99], [-4.87, 8.4, 28.89], [-4.34, 10.52, 26.96], [2.14, 4.77, 26.44], [-3.7, 7.9, 26.64], [2.12, 2.34, 25.57], [-0.2, 7.76, 35.65], [-2.52, 11.05, 35.4], [-0.05, 11.28, 35.2], [-2.22, 8.57, 34.49], [-1.59, 10.68, 32.9], [0.31, 6.39, 32.57], [-1.26, 8.2, 32.0], [0.66, 9.99, 31.58], [-2.81, 7.51, 29.94], [-0.92, 9.35, 29.48], [-2.51, 11.19, 28.88], [-0.54, 6.83, 28.78], [0.25, 8.82, 27.0], [-1.99, 12.15, 25.53], [0.09, 6.25, 26.47], [-1.93, 9.87, 26.56], [-0.2, 1.73, 35.65], [-2.52, 5.02, 35.4], [-0.05, 5.25, 35.2], [-2.22, 2.54, 34.49], [-1.59, 4.65, 32.9], [0.31, 0.36, 32.57], [-1.26, 2.17, 32.0], [0.66, 3.96, 31.58], [5.5, 10.64, 30.0], [-0.98, 3.4, 29.54], [-2.56, 5.15, 28.8], [-0.63, 0.95, 28.72], [0.03, 3.07, 26.99], [-2.17, 6.33, 25.45], [0.46, 0.5, 26.43], [-2.06, 3.7, 25.79], [-0.2, 13.79, 35.65], [5.87, 8.03, 35.4], [-0.05, 17.31, 35.2], [-2.22, 14.6, 34.49], [6.8, 7.66, 32.9], [0.31, 12.42, 32.57], [-1.26, 14.23, 32.0], [0.66, 16.02, 31.58], [-2.79, 13.54, 29.94], [-0.98, 15.39, 29.52], [5.87, 8.19, 29.02], [-0.54, 12.9, 28.55], [-0.0, 15.03, 27.0], [6.33, 9.29, 26.46], [0.43, 12.49, 26.2], [-1.94, 15.84, 25.68], [3.99, 12.28, 35.65], [1.68, 15.57, 35.4], [-4.24, 6.76, 35.2], [1.98, 13.09, 34.49], [2.6, 15.2, 32.9], [4.51, 10.92, 32.57], [2.93, 12.73, 32.0], [-3.53, 5.47, 31.58], [1.31, 12.11, 30.0], [3.27, 13.89, 29.53], [1.6, 15.65, 29.12], [3.54, 11.45, 28.69], [-4.21, 4.57, 26.89], [-6.26, 7.77, 26.72], [4.52, 10.98, 26.37], [2.15, 14.49, 25.7]], "relaxed_positions_A": [[-4.19, 10.76, 7.55], [6.3, 8.16, 7.56], [-2.1, 12.59, 7.86], [0.0, 14.61, 7.91], [-2.1, 12.76, 10.67], [0.0, 10.2, 10.82], [-0.0, 14.78, 10.79], [6.29, 7.67, 10.99], [4.2, 5.79, 13.73], [-2.1, 12.25, 13.94], [6.29, 7.73, 13.94], [0.0, 9.66, 14.15], [6.29, 7.74, 16.8], [0.0, 14.2, 17.01], [0.0, 9.67, 17.01], [-2.1, 11.61, 17.21], [-4.21, 9.73, 19.9], [6.29, 7.14, 20.07], [-2.11, 11.66, 20.07], [-0.01, 13.58, 20.28], [-2.22, 11.72, 22.95], [-4.24, 9.1, 23.3], [0.05, 13.52, 23.12], [-2.01, 15.56, 23.3], [0.0, 1.72, 7.55], [2.1, 8.16, 7.56], [2.1, 3.55, 7.86], [4.2, 5.56, 7.91], [2.1, 3.72, 10.67], [-4.19, 10.2, 10.82], [4.19, 5.73, 10.79], [2.1, 7.67, 10.99], [0.0, 5.79, 13.73], [2.1, 3.21, 13.94], [2.1, 7.73, 13.94], [-4.2, 9.66, 14.15], [2.1, 7.74, 16.8], [4.2, 5.15, 17.01], [-4.2, 9.67, 17.01], [2.1, 2.57, 17.21], [0.04, 0.67, 19.87], [2.08, 7.18, 20.09], [2.09, 2.63, 20.08], [4.17, 4.58, 20.35], [2.1, 2.67, 23.05], [0.06, 0.01, 23.09], [4.16, 4.68, 23.21], [2.11, 6.7, 23.28], [0.0, 10.76, 7.55], [-6.29, 8.16, 7.56], [2.1, 12.59, 7.86], [-4.19, 5.56, 7.91], [2.1, 12.76, 10.67], [4.2, 10.2, 10.82], [-4.2, 5.73, 10.79], [-6.29, 7.67, 10.99], [0.0, 14.84, 13.73], [2.1, 12.25, 13.94], [-6.29, 7.73, 13.94], [4.2, 9.66, 14.15], [-6.29, 7.74, 16.8], [-4.2, 5.15, 17.01], [4.2, 9.67, 17.01], [2.1, 11.61, 17.21], [-0.04, 9.72, 19.88], [-6.25, 7.1, 20.12], [2.11, 11.62, 20.07], [-4.18, 4.5, 20.33], [2.08, 11.6, 22.86], [-0.11, 9.19, 23.35], [-4.15, 4.36, 23.2], [2.17, 15.37, 23.38], [4.2, 10.76, 7.55], [-2.09, 8.16, 7.56], [-2.1, 3.55, 7.86], [0.0, 5.56, 7.91], [-2.1, 3.72, 10.67], [0.0, 1.15, 10.82], [-0.0, 5.73, 10.79], [-2.1, 7.67, 10.99], [-4.2, 5.79, 13.73], [-2.1, 3.21, 13.94], [-2.1, 7.73, 13.94], [0.0, 0.62, 14.15], [-2.1, 7.74, 16.8], [0.0, 5.15, 17.01], [0.0, 0.63, 17.01], [-2.1, 2.57, 17.21], [4.23, 9.71, 19.88], [-2.09, 7.12, 19.99], [-2.06, 2.63, 20.09], [0.04, 4.57, 20.41], [-1.95, 2.6, 22.91], [4.29, 9.17, 23.25], [-0.05, 4.68, 23.34], [-2.22, 6.53, 23.04], [4.04, 6.27, 35.65], [1.73, 9.55, 35.39], [4.2, 9.78, 35.2], [2.03, 7.07, 34.48], [2.65, 9.18, 32.9], [4.56, 4.9, 32.57], [2.98, 6.71, 32.0], [4.91, 8.5, 31.58], [1.39, 6.1, 30.04], [3.28, 7.82, 29.49], [1.71, 9.66, 29.01], [3.62, 5.33, 28.62], [4.35, 7.5, 26.97], [2.02, 10.69, 26.26], [-3.75, 13.93, 26.29], [2.23, 7.33, 25.61], [-4.35, 9.28, 35.65], [1.73, 3.52, 35.39], [-4.2, 12.8, 35.2], [-6.36, 10.09, 34.48], [2.65, 3.15, 32.9], [-3.83, 7.91, 32.57], [-5.41, 9.72, 32.0], [-3.48, 11.51, 31.58], [-7.13, 9.14, 30.04], [-5.14, 10.87, 29.45], [1.64, 3.65, 29.03], [-4.88, 8.39, 28.83], [-4.29, 10.56, 26.91], [2.1, 4.7, 26.34], [-3.75, 7.9, 26.53], [2.1, 2.27, 25.49], [-0.16, 7.77, 35.65], [-2.47, 11.06, 35.39], [0.0, 11.29, 35.2], [-2.17, 8.58, 34.48], [-1.54, 10.69, 32.9], [0.36, 6.4, 32.57], [-1.21, 8.21, 32.0], [0.71, 10.0, 31.58], [-2.8, 7.53, 29.92], [-0.9, 9.33, 29.45], [-2.53, 11.16, 28.97], [-0.55, 6.81, 28.72], [0.35, 8.82, 26.94], [-2.05, 12.14, 25.44], [0.03, 6.27, 26.38], [-1.89, 9.86, 26.57], [-0.16, 1.74, 35.65], [-2.47, 5.03, 35.39], [0.0, 5.26, 35.2], [-2.17, 2.55, 34.48], [-1.54, 4.66, 32.9], [0.36, 0.37, 32.57], [-1.21, 2.18, 32.0], [0.71, 3.97, 31.58], [5.5, 10.68, 29.97], [-0.96, 3.36, 29.53], [-2.57, 5.11, 28.83], [-0.64, 0.93, 28.65], [0.05, 3.06, 26.97], [-2.23, 6.25, 25.37], [0.39, 0.49, 26.35], [-2.05, 3.62, 25.71], [-0.16, 13.8, 35.65], [5.92, 8.05, 35.39], [0.0, 17.32, 35.2], [-2.17, 14.61, 34.48], [6.85, 7.67, 32.9], [0.36, 12.43, 32.57], [-1.21, 14.24, 32.0], [0.71, 16.03, 31.58], [-2.8, 13.59, 29.93], [-0.96, 15.38, 29.52], [5.88, 8.2, 29.08], [-0.57, 12.88, 28.52], [0.01, 15.04, 27.0], [6.26, 9.28, 26.41], [0.36, 12.56, 26.12], [-1.92, 15.82, 25.65], [4.04, 12.3, 35.65], [1.73, 15.58, 35.39], [-4.2, 6.77, 35.2], [2.03, 13.1, 34.48], [2.65, 15.21, 32.9], [4.56, 10.93, 32.57], [2.98, 12.74, 32.0], [-3.48, 5.48, 31.58], [1.32, 12.12, 29.97], [3.26, 13.87, 29.54], [1.62, 15.65, 29.12], [3.57, 11.46, 28.59], [-4.18, 4.55, 26.84], [-6.33, 7.76, 26.67], [4.46, 10.99, 26.21], [2.17, 14.47, 25.63]], "largest_force_eV_per_A": 0.04}, "notes_on_the_results": {"warnings": ["The joined cell has rearranged, moving an atom of Ga in Ga by 1.2 Å, and another search could end elsewhere."]}, "run_times": ["structure search with the learned potential PET-MAD and D3 (192 atoms): 241 s on 16 vCPUs (Intel Xeon).", "r²SCAN+rVV10 potentials and edges of a bulk crystal in our DFT code (4 atoms): 6 s on 16 vCPUs (AMD EPYC).", "HSE06 band edges of a bulk crystal in our DFT code (4 atoms): 14 s on 16 vCPUs (AMD EPYC).", "r²SCAN+rVV10 relaxation of a slab in our DFT code, 3 runs (96 to 192 atoms): 161 to 717 s each on 16 vCPUs (AMD EPYC).", "r²SCAN+rVV10 single point of a slab in our DFT code (192 atoms): 339 s on 60 vCPUs (AMD EPYC).", "r²SCAN+rVV10 single point of a slab in our DFT code, 2 runs (96 atoms): 153 to 216 s each on 16 vCPUs (AMD EPYC)."]}